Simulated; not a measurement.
{"material": "amorphous Si₇₄Y₁₈Al₈ oxynitride with 8% N", "family": "silicate, aluminate and oxynitride glasses", "design": {"Al": 8, "Mg": 0, "Sr": 0, "La": 0, "Y": 18, "Sc": 0, "Ta": 0, "Ti": 0, "nitrogen": 8}, "nominal_atomic_percent": {"Si": 26.45, "Y": 6.43, "Al": 2.86, "O": 59.12, "N": 5.14}, "method": "One small cell of this glass, which a learned potential quenched from the melt. r²SCAN in the DFT code relaxed the atoms without spin, in a cell whose volume the potential had set, and HSE06 was run on the result. A gap lies between a cell's highest filled and lowest empty levels at Γ, so tail and defect states count. The formation energy is from the elements' crystals and O₂ and N₂ molecules, with no correction. The quench is many orders of magnitude faster than any real melt's, and the glass has no hydrogen or pores, so a deposited film may be denser or lighter. This composition may crystallise, unmix or lose nitrogen when it is really melted.", "check_against_measurements": "None of these values has been checked against measurements.", "atoms_in_the_cell": {"Al": 3, "N": 4, "O": 48, "Si": 21, "Y": 5}, "shows_crystalline_order": false, "formation_energy_ev_per_atom": -2.928, "r2scan_gap_ev": 3.76, "hse06_gap_ev": 4.732, "relaxation": {"converged": true, "steps": 10, "energy_change_ev": -0.122, "largest_force_left_ev_per_angstrom": 0.048}, "structure_from_the_learned_potential": {"cubic_cell_side_angstrom": 10.422, "positions_angstrom": {"Al": [[8.739, 7.225, 6.926], [3.364, 5.254, 3.276], [6.683, 4.724, 6.382]], "N": [[5.01, 6.001, 2.78], [6.391, 0.536, 7.768], [0.541, 10.158, 5.258], [1.321, 8.065, 1.046]], "O": [[1.994, 5.994, 2.636], [1.227, 2.64, 1.108], [2.707, 9.224, 9.562], [2.478, 4.833, 7.628], [7.707, 5.548, 2.699], [9.295, 5.747, 0.587], [2.425, 2.046, 8.651], [0.915, 2.014, 6.548], [8.776, 1.188, 6.3], [4.074, 7.204, 0.477], [9.944, 6.867, 2.783], [6.425, 1.621, 5.209], [6.231, 4.463, 4.703], [1.381, 8.107, 3.958], [4.854, 0.822, 2.976], [9.412, 6.946, 8.654], [5.076, 4.928, 7.069], [4.202, 8.642, 2.587], [4.9, 8.832, 7.433], [3.188, 0.379, 6.963], [0.55, 1.916, 3.578], [3.251, 3.612, 2.541], [6.048, 3.445, 2.512], [2.699, 4.382, 10.33], [7.795, 10.152, 1.149], [2.397, 8.39, 6.381], [0.152, 0.032, 7.949], [3.507, 2.848, 6.307], [10.097, 10.055, 2.695], [10.222, 10.414, 0.089], [7.151, 3.103, 7.218], [10.306, 7.7, 6.283], [0.337, 4.656, 9.139], [6.425, 7.91, 1.355], [9.221, 1.86, 1.613], [8.006, 4.735, 9.036], [7.988, 5.788, 6.453], [6.958, 8.733, 9.295], [4.256, 9.622, 4.934], [5.411, 10.188, 0.337], [2.378, 0.109, 3.242], [2.019, 6.768, 9.299], [8.818, 2.286, 9.077], [3.831, 2.009, 0.521], [7.611, 8.552, 6.856], [3.353, 4.94, 4.998], [6.285, 2.777, 9.781], [9.954, 4.187, 2.609]], "Si": [[2.655, 7.844, 0.061], [6.666, 9.179, 0.387], [6.528, 9.288, 7.77], [10.287, 0.69, 6.492], [0.998, 8.499, 5.473], [1.934, 5.151, 9.121], [1.093, 7.312, 2.528], [4.948, 7.4, 1.85], [3.633, 4.546, 6.522], [0.042, 2.718, 2.285], [3.916, 9.998, 3.38], [9.216, 5.583, 2.188], [2.449, 1.849, 7.057], [7.171, 1.462, 6.606], [9.338, 0.216, 1.398], [0.82, 0.292, 3.676], [6.294, 4.941, 3.131], [9.345, 5.515, 9.431], [7.522, 3.176, 8.873], [3.723, 9.325, 6.411], [2.848, 3.173, 1.02]], "Y": [[0.397, 8.69, 9.259], [4.115, 0.535, 9.205], [0.351, 1.854, 9.434], [6.04, 1.752, 1.21], [4.847, 2.579, 4.291]]}}, "structure_relaxed_by_dft": {"cubic_cell_side_angstrom": 10.422, "positions_angstrom": {"Al": [[8.702, 7.228, 6.94], [3.366, 5.254, 3.303], [6.681, 4.75, 6.388]], "N": [[5.018, 5.97, 2.778], [6.409, 0.545, 7.785], [0.499, 10.165, 5.216], [1.34, 8.075, 1.14]], "O": [[2.006, 5.976, 2.648], [1.302, 2.638, 1.077], [2.684, 9.262, 9.593], [2.483, 4.883, 7.66], [7.726, 5.493, 2.742], [9.259, 5.808, 0.604], [2.376, 2.036, 8.674], [0.946, 2.045, 6.463], [8.765, 1.212, 6.258], [4.064, 7.257, 0.498], [9.96, 6.797, 2.862], [6.385, 1.605, 5.235], [6.198, 4.453, 4.724], [1.368, 8.037, 4.046], [4.799, 0.826, 2.975], [9.366, 6.963, 8.668], [5.084, 4.959, 7.097], [4.207, 8.608, 2.629], [4.872, 8.881, 7.452], [3.211, 0.438, 6.988], [0.528, 1.872, 3.517], [3.283, 3.619, 2.543], [6.061, 3.414, 2.543], [2.744, 4.44, 10.351], [7.766, 10.145, 1.131], [2.356, 8.471, 6.461], [0.184, 0.075, 7.87], [3.522, 2.882, 6.364], [10.078, 10.012, 2.643], [10.127, 10.183, 10.382], [7.132, 3.115, 7.224], [10.316, 7.818, 6.463], [0.354, 4.723, 9.193], [6.424, 7.911, 1.371], [9.369, 1.767, 1.398], [8.029, 4.722, 9.048], [8.009, 5.787, 6.41], [6.903, 8.708, 9.289], [4.193, 9.662, 4.946], [5.382, 10.187, 0.343], [2.338, 0.043, 3.183], [2.018, 6.816, 9.336], [8.887, 2.285, 8.95], [3.882, 2.057, 0.496], [7.582, 8.557, 6.843], [3.361, 4.964, 5.028], [6.403, 2.742, 9.837], [9.951, 4.127, 2.499]], "Si": [[2.628, 7.896, 0.124], [6.623, 9.165, 0.378], [6.519, 9.302, 7.769], [10.291, 0.76, 6.434], [0.98, 8.533, 5.52], [1.944, 5.198, 9.158], [1.088, 7.282, 2.583], [4.955, 7.378, 1.864], [3.638, 4.582, 6.56], [0.081, 2.676, 2.201], [3.89, 9.979, 3.377], [9.218, 5.562, 2.189], [2.435, 1.892, 7.078], [7.162, 1.479, 6.616], [9.344, 0.094, 1.306], [0.794, 0.249, 3.627], [6.297, 4.914, 3.156], [9.346, 5.541, 9.454], [7.574, 3.171, 8.861], [3.703, 9.378, 6.436], [2.899, 3.219, 1.016]], "Y": [[0.478, 8.633, 8.969], [4.132, 0.559, 9.191], [0.315, 1.716, 9.501], [6.034, 1.733, 1.239], [4.838, 2.578, 4.316]]}}, "run_times": ["a learned potential's quench at 7 K/ps in LAMMPS, 4 melts to a run, 4 runs (400 atoms): 3,983 to 4,786 s each on 4 vCPUs (AMD EPYC).", "a learned potential's quench of 6 small cells in LAMMPS (81 atoms): 250 s on 4 vCPUs (AMD EPYC).", "r²SCAN relaxation, 6 runs (79 to 81 atoms): 16 to 44 s each on 16 vCPUs (AMD EPYC, Intel Xeon).", "r²SCAN single point, 6 runs (79 to 81 atoms): 6 to 14 s each on 16 vCPUs (AMD EPYC, Intel Xeon).", "HSE06 single point, 6 runs (79 to 81 atoms): 11 to 24 s each on 16 vCPUs (AMD EPYC, Intel Xeon)."]}